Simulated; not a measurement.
{"property": "local vibrational modes of a defect", "host": "Hf₀.₅Zr₀.₅O₂ in hafnia's polar orthorhombic form, with Hf and Zr in alternate (001) planes", "formula": "HfZrO4", "defect": "Ti on a site of Hf paired with an interstitial H", "symbol": "Ti_Hf–H_i", "charge": "0", "space_group_of_the_host": "Pc", "series": ["Local modes of an interstitial H paired with another defect, in Hf₀.₅Zr₀.₅O₂ in hafnia's polar orthorhombic form, with Hf and Zr in alternate (001) planes", "Local modes of Ti_Hf–H_i in Hf₀.₅Zr₀.₅O₂ in hafnia's polar orthorhombic form, with Hf and Zr in alternate (001) planes, by charge", "Local modes of Ti_Hf–H_i(0) across hosts"], "method": "Every value is calculated by DFT, and not measured, in the plane-wave PAW program VASP 6.6.1, and is in the meta-GGA r²SCAN unless it's under another method's name. The cell has 96 sites, on the lattice of r²SCAN in our DFT code, with one mean-value k-point, a cutoff of 500 eV and the PAW files H_GW, Hf_sv_GW, O_GW_new, Ti_sv_GW and Zr_sv_GW. Each run began with a rough one in PBEsol. The form and spin that it starts from were the lowest at this charge in HSE06, in a search of many sites, shapes and spins in our DFT code, on an earlier build, in which this charge is stable for some Fermi levels. That leaves out states whose carrier spreads into the host's bands. Such a search misses a lower form in about 4% of cases. r²SCAN relaxed that start, and moved the light atom (H#1) by ±0.02 Å along three axes. The other force constants began as the perfect supercell's in r²SCAN, with guessed springs for new bonds. Those that a local mode needs were then calculated, by further moves along it, until at least 95% of it lay along calculated moves. That analysis is by our own code. To compare methods, the screened hybrid HSE06 and the GGAs PBEsol and RPBE were each set to relax the defect in that cell, and to move it there along the highest of those modes, up to three (only the highest of a degenerate set), allowing for a small change in their shape. All keep that one lattice. Each method's own would change its values. A stretch's anharmonic levels solve Schrödinger's equation on r²SCAN's curve along that mode alone. That leaves out its coupling to bends, rotation and the neighbours' own motion, which matters most for H between two atoms or in a strong hydrogen bond. There is no dispersion term, spin–orbit coupling, temperature or zero-point expansion of the lattice.", "lab_check": "For modes of H, r²SCAN passed a check against 43 measured lines, mostly stretches, in Si, Ge, III–V and II–VI compounds and oxides. Taking the anharmonic fundamental where one is given, it was 3.3% off on average and 12% at worst, and its changes between defects in one host were 15% off, with the right sign in all 61 that were over 3%. Ten of those stretches have only a harmonic value, which was 5% too high on average. With the same anharmonic shifts, HSE06 was about 4% off (mostly too high), PBEsol 6% (mostly too low) and RPBE 3%. Over both H and heavier atoms, 45 isotope shifts were 4.6% off. Most of the measured lines were read in abstracts, reviews and tables, and no mode in a gap of the host's bands was among them.", "known_error": "In 95 defects in oxides, nitrides and other crystals with wide gaps, a cell of about twice this size changed local modes by 0.5% on average and 2.6% at most, but for one that relaxed otherwise. A 2×2×2 k-mesh changed those of about 120 defects by 0.2% on average and 3% at most. Harder PAW files at 950 eV changed 115 defects' modes by 0.5% on average and 7% at most. Moving every atom changed three defects' by at most 0.2%. A mode near a band's edge can count as local in one cell and not in another, and one can be missed if it's weakly localised, above all in a gap, or if it lies mostly on a displaced neighbour. Under 1,000 cm⁻¹ HSE06's values, which come from its forces, are now and then rough. ", "definitions": "A local mode here lies outside the perfect crystal's phonon bands (over 1% above their top, or in a gap and 2.5% clear of them), and has at least 30% of its kinetic energy on the light atoms and their neighbours. The defect's other atoms may have modes of their own, which are given apart, and only where they were calculated and lie over 2% above the bands. The point group is that of the atoms within about 3 Å of the defect, to 0.05 Å. Modes that it makes degenerate are given as one, at their mean, since the cell's shape and its k-points can split them, and can lower the point group too. Wavenumbers are harmonic unless they're called anharmonic, and are for each element's commonest isotope. Whether a mode shows in infrared absorption or Raman scattering isn't calculated. A light atom's force constants and own wavenumbers are with every other atom held, along its three principal axes, and aren't lines of a spectrum. Its quartiles are those of the wavenumbers among which its kinetic energy along that axis is shared once all atoms move. Inside the host's bands these are rough, since they rest mostly on the perfect crystal's force constants, and are no sharp lines. A small v is a vacancy.", "structure_in_r²SCAN": {"shape": "One H lies between the sites, with 1 O at 0.97 Å. One Ti lies on a 7-fold site of Hf, with 7 O at 2.08 to 2.31 Å and 1 H at 2.31 Å. Those two atoms are 2.31 Å apart.", "point_group": "C1", "atoms_Å": {"H#1": "0.000 0.000 0.000", "O#2": "-0.778 0.473 -0.339", "Ti#3": "0.129 2.279 0.371", "Zr#4": "-0.281 -0.603 -2.357", "O#5": "1.062 -1.518 -0.976"}, "largest_force_left_eV/Å": 0.004}, "electrons_in_r²SCAN": {"net_spin_μB": 1, "moments_in_the_atoms'_spheres_μB": {"Ti#3": 0.82}, "least_gap_within_one_spin_at_the_k_point_eV": 0.83, "energies_of_other_net_spins_above_it_unrelaxed_eV": {"3 μB": 4.34}}, "top_of_the_host's_phonon_bands_in_r²SCAN": "784 cm⁻¹, from the force constants of a perfect cell of 144 sites. Those lack the long-range field of the longest longitudinal optical waves, which may lie higher, or in a gap. Without that field a gap among the optical bands can also close, and a mode in it then isn't listed.", "local_modes": [{"r²SCAN_wavenumber_cm⁻¹": 3616, "degeneracy": 1, "lies": "361% above the host's phonon bands", "motion": "It mainly stretches O#2–H#1.", "shares_of_its_kinetic_energy": {"H#1": 0.94, "O#2": 0.06}, "moves_for_a_longest_of_1": {"H#1": "0.79 -0.49 0.36", "O#2": "-0.05 0.03 -0.02"}, "changes_of_bonds_with_those_moves": {"H#1–O#2": 1.06, "H#1–Ti#3": 0.38, "H#1–Zr#4": 0.32}, "isotopes_in_r²SCAN": [{"change": "D in place of H at H#1", "wavenumber_cm⁻¹": 2629, "shift_cm⁻¹": -986.7, "ratio_of_H's_to_D's": 1.375}, {"change": "¹⁸O in place of ¹⁶O at O#2", "wavenumber_cm⁻¹": 3604, "shift_cm⁻¹": -11.3}], "anharmonic_in_r²SCAN": {"fundamental_cm⁻¹": 3443, "change_from_the_harmonic_%": -4.8, "first_overtone_cm⁻¹": 6706, "fundamental_with_D_cm⁻¹": 2539, "ratio_of_H's_to_D's": 1.356, "change_in_O#2–H#1_in_Å_and_energy_in_eV": ["-0.252 2.917", "-0.126 0.499", "0.000 0.000", "0.126 0.273", "0.252 0.836", "0.379 1.460", "0.505 2.036"]}, "by_method_cm⁻¹": {"r²SCAN": 3616, "HSE06": 3686, "PBEsol": 3426, "RPBE": 3529}, "methods'_range_as_%_of_their_mean": 7.3}, {"r²SCAN_wavenumber_cm⁻¹": 898, "degeneracy": 1, "lies": "15% above the host's phonon bands", "motion": "H#1 moves across its bond to O#2: a bend, or wag.", "shares_of_its_kinetic_energy": {"H#1": 0.92, "O#2": 0.02}, "moves_for_a_longest_of_1": {"H#1": "-0.16 -0.74 -0.65"}, "changes_of_bonds_with_those_moves": {"H#1–Ti#3": 0.86, "H#1–Zr#4": -0.84}, "isotopes_in_r²SCAN": [{"change": "D in place of H at H#1", "no_value": "It then mixes with other modes, or no longer counts as local."}, {"change": "¹⁸O in place of ¹⁶O at O#2", "wavenumber_cm⁻¹": 897, "shift_cm⁻¹": -1.0}], "by_method_cm⁻¹": {"r²SCAN": 898, "HSE06": 925, "PBEsol": 848, "RPBE": 860}, "methods'_range_as_%_of_their_mean": 8.8}, {"r²SCAN_wavenumber_cm⁻¹": 796, "degeneracy": 1, "lies": "2% above the host's phonon bands, but so near them that the longest longitudinal optical waves, which the cell lacks, may reach it", "motion": "H#1 moves across its bond to O#2: a bend, or wag.", "shares_of_its_kinetic_energy": {"H#1": 0.72, "O#2": 0.08}, "moves_for_a_longest_of_1": {"H#1": "-0.57 -0.45 0.69", "O#2": "0.06 0.04 -0.04"}, "changes_of_bonds_with_those_moves": {"H#1–Ti#3": 0.36, "H#1–Zr#4": 0.49}, "isotopes_in_r²SCAN": [{"change": "D in place of H at H#1", "no_value": "It then mixes with other modes, or no longer counts as local."}, {"change": "¹⁸O in place of ¹⁶O at O#2", "wavenumber_cm⁻¹": 793, "shift_cm⁻¹": -3.2}], "by_method_cm⁻¹": {"r²SCAN": 796, "HSE06": 808, "PBEsol": 756, "RPBE": 787}, "methods'_range_as_%_of_their_mean": 6.6}], "light_atoms_in_r²SCAN": [{"atom": "H#1", "neighbours_Å": {"O#2": 0.971, "Ti#3": 2.313, "Zr#4": 2.449}, "nearest_N_O_or_F_that_it_faces": "O#5, at 2.09 Å from it and 2.78 Å from O#2, with an angle of 127° at the H", "principal_axes": [{"axis": "-0.79 0.49 -0.36", "force_constant_eV/Å²": 45.8, "own_wavenumber_cm⁻¹": 3514, "quartiles_cm⁻¹": [3620, 3620, 3620]}, {"axis": "0.14 0.73 0.67", "force_constant_eV/Å²": 2.83, "own_wavenumber_cm⁻¹": 874, "quartiles_cm⁻¹": [900, 900, 900]}, {"axis": "0.59 0.48 -0.65", "force_constant_eV/Å²": 2.08, "own_wavenumber_cm⁻¹": 748, "quartiles_cm⁻¹": [780, 800, 800]}], "harmonic_zero_point_energy_saved_by_D_meV": 91}], "bonds_by_method_Å": {"H#1–O#2": {"r²SCAN": 0.971, "HSE06": 0.968, "PBEsol": 0.988, "RPBE": 0.978}, "H#1···O#5": {"r²SCAN": 2.094, "HSE06": 2.088, "PBEsol": 2.069, "RPBE": 2.073}}, "host_crystal": {"primitive_cell_Å": ["0.0000 5.0511 0.0000", "-0.0077 0.0000 5.0781", "5.2654 0.0000 -0.0080"], "supercell_matrices": {"96 sites": [[0, 0, 2], [1, 2, 0], [-2, 0, 1]]}}, "run_times": ["r²SCAN relaxation, force constants and local modes, in VASP, in the small cell (97 atoms): 13,551 s on 16 vCPUs (Intel Xeon).", "HSE06 relaxation and displacements, in VASP, in the small cell (97 atoms): 32,204 s on 32 vCPUs (AMD EPYC).", "PBEsol relaxation and displacements, in VASP, in the small cell (97 atoms): 3,111 s on 16 vCPUs (AMD EPYC).", "RPBE relaxation and displacements, in VASP, in the small cell (97 atoms): 4,703 s on 16 vCPUs (AMD EPYC).", "r²SCAN single point at another spin, in VASP, in the small cell (97 atoms): 757 s on 16 vCPUs (AMD EPYC)."]}